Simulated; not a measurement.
{"formula": "LaNi3Al9", "space_group": "R32", "property": "plasma frequency and Fermi velocity", "method": {"name": "r²SCAN", "program": "The DFT code and BoltzTraP2 26.3.1", "known_error": "In our tests on 28 metals, its plasma frequencies missed the measured ones by 13% in the median and were mostly too high, most of all in the magnets Fe and FeSn, at 1.7 and 2.6 times the measured."}, "notes": ["BoltzTraP2 interpolated the bands from 512 irreducible k-points. The sums over the Fermi surface are at 300 K, without spin–orbit coupling. The plasma frequency is Drude's, unscreened. All electrons are taken to have one mean free path λ, which isn't calculated. Correlations that make electrons heavier are left out."], "values": {"plasma_frequency_eV": 3.1, "rms_fermi_velocity_1e5_m_per_s": 5.52, "resistivity_times_mean_free_path_1e-16_ohm_m2": 29.3, "lowest_plasma_frequency_eV": 2.93, "highest_plasma_frequency_eV": 3.18, "resistivity_times_mean_free_path_along_best_axis_1e-16_ohm_m2": 27.9, "resistivity_times_mean_free_path_along_worst_axis_1e-16_ohm_m2": 32.7}, "structure": {"cell": {"a": 7.328, "c": 27.677}, "sites": [["La", "6c", 0, 0, 0.1667], ["Ni", "18f", 0, 0.6613, 0.4169], ["Al", "6c", 0, 0, 0.0506], ["Al", "6c", 0, 0, 0.2828], ["Al", "6c", 0, 0, 0.3848], ["Al", "9d", 0.6658, 0, 0], ["Al", "9e", 0.797, 0, 0.5], ["Al", "18f", 0, 0.3257, 0.4287]], "relaxed_in": "r²SCAN", "starting_structure": "a guess, made by putting other elements into another crystal's structure, and relaxing or resizing it with learned potentials"}, "ground_state": {"method": "r²SCAN", "program": "dft", "energy_above_hull_meV_per_atom": 14, "magnetic_order": "none"}, "notes_on_the_results": {"notes": ["The plasma frequency is 3.18 eV in the ab plane and 2.93 along c, with a root mean square of 3.10. On their own k-mesh, these sums have 0.20 states per eV and atom at the Fermi level.", "The resistivity times λ is 27.9 × 10⁻¹⁶ Ω m² in the ab plane and 32.7 along c, with a harmonic mean of 29.3."]}, "run_times": {"this_property": ["r²SCAN single point with band energies, 7 runs (26 atoms, 128 k-points): from 17 s (bands at 28 k-points) to 2.6 min (bands at 320 k-points) on 16 vCPUs (AMD EPYC), summing to 9.2 min.", "BoltzTraP2, band interpolation and Boltzmann transport, 4 runs (26 atoms, 7 bands): from 4 s (28 irreducible k-points) to 7 s (512 irreducible k-points) on 4 vCPUs (AMD EPYC), summing to 21 s.", "Together these used 2.5 vCPU-hours."]}}